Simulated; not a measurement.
{"property": "segregation of a dopant, solute or vacancy to a planar fault", "host": "Cu", "host_structure": "fcc", "fault": "top of the slip by 1/2[1 -1 0] on (1 1 0)", "guest": "Ru on a site of Cu", "series": ["Guests on sites of Cu at the top of the slip by 1/2[1 -1 0] on (1 1 0) in fcc Cu"], "definition": "A segregation energy is that of the cell with the guest at a site, less that with it at the reference, 10.8 Å from the fault's middle. A negative one means that the fault binds the guest. The crystal has slipped by 0.50 of the vector, where its energy is highest, so a negative one lowers the barrier to slip.", "method": "r²SCAN, with plane waves and PAW, in a fixed periodic cell of 136 sites, in which the faults lie 22 Å apart and the guest 8.8 Å from its images. The learned potential PET-MAD, which knows no charge, relaxed 15 starts, with the guest or its neighbours pushed off each site. r²SCAN relaxed every atom, from each ideal site, keeping each start's symmetry, with each atomic plane's centre held sideways. The plane waves faded out smoothly about a cutoff of 450 eV, with Gaussian smearing of 0.2 eV, and energies are taken to zero width. It was relaxed on 4×4×1 k-points, and its energy is on 7×7×2. The DFT code's search for lower electronic states ran on each final structure, on the coarser mesh, and included magnetic ones. PBEsol and RPBE repeated the main sites as single points on r²SCAN's structures, at 360 and 360 eV. The structures were scaled by 0.997 for PBEsol and 1.027 for RPBE, which brings the pure host to that functional's own volume. There is no spin–orbit coupling, and no vibration or temperature. Neighbours are listed out to 3.08 Å, or to 1.22 times the nearest one's distance if that is more.", "known_errors": "These segregation energies haven't been checked against measurements. Wider or longer cells, or denser k-meshes, moved the energies of ten substitutional solutes in nonmagnetic elemental metals by 0.005 eV (5%) on average, and at most by 0.02. Larger cells weren't tried in compounds. A search with three times the starts and no symmetry changed one of 13 cases drawn at random, none of them an interstitial, by over 0.01 eV. That was Ni in TiN, by 0.06, which can leave its site in several directions. A metal's expansion is an estimate, corrected by the finer mesh's stress and a guessed stiffness, and can differ by 0.05 Å from its relaxed structure's.", "segregation_energy_on_the_site_nearest_the_fault's_middle_eV": {"r2SCAN": 0.227, "PBEsol": 0.243, "RPBE": 0.232}, "agreement": "The methods agree on the sign. They span 0.016, or 7% of their mean size.", "lowest_site_near_the_fault": {"height_ang": -3.21, "segregation_energy_eV": {"r2SCAN": 0.015, "PBEsol": 0.014, "RPBE": 0.015}}, "sites": [{"height_ang": -0.75, "segregation_energy_eV": {"r2SCAN": 0.227, "PBEsol": 0.243, "RPBE": 0.232}, "r2SCAN": {"without_the_guest": {"neighbours_ang": "2 Cu at 2.328, 1 Cu at 2.465, 4 Cu at 2.476, 2 Cu at 2.528, 2 Cu at 2.932", "bader_charge_e": -0.02}, "neighbours_ang": "2 Cu at 2.391, 4 Cu at 2.547, 3 Cu at 2.587, 2 Cu at 2.808", "move_off_the_site_ang": 0.13, "bader_charge_e": -0.2, "segregation_on_the_coarser_mesh_eV": 0.252}}, {"height_ang": -1.9, "segregation_energy_eV": {"r2SCAN": 0.034, "PBEsol": 0.032, "RPBE": 0.035}, "r2SCAN": {"without_the_guest": {"neighbours_ang": "4 Cu at 2.476, 2 Cu at 2.528, 4 Cu at 2.551, 1 Cu at 2.557, 2 Cu at 2.932", "bader_charge_e": 0.01}, "neighbours_ang": "4 Cu at 2.526, 2 Cu at 2.546, 4 Cu at 2.582, 1 Cu at 2.597, 2 Cu at 2.874", "move_off_the_site_ang": 0.03, "bader_charge_e": -0.23, "segregation_on_the_coarser_mesh_eV": 0.032}}, {"height_ang": -3.21, "segregation_energy_eV": {"r2SCAN": 0.015, "PBEsol": 0.014, "RPBE": 0.015}, "r2SCAN": {"without_the_guest": {"neighbours_ang": "1 Cu at 2.465, 1 Cu at 2.514, 4 Cu at 2.520, 2 Cu at 2.528, 4 Cu at 2.551", "bader_charge_e": 0.0}, "neighbours_ang": "1 Cu at 2.517, 6 Cu at 2.551, 1 Cu at 2.560, 4 Cu at 2.569", "move_off_the_site_ang": 0.01, "bader_charge_e": -0.24, "segregation_on_the_coarser_mesh_eV": 0.013}}, {"height_ang": -9.52, "segregation_energy_eV": {"r2SCAN": 0.013}, "r2SCAN": {"without_the_guest": {"neighbours_ang": "12 Cu at 2.529", "bader_charge_e": 0.0}, "neighbours_ang": "10 Cu at 2.555, 2 Cu at 2.561", "move_off_the_site_ang": 0.0, "bader_charge_e": -0.24, "segregation_on_the_coarser_mesh_eV": -0.001}}, {"height_ang": 10.78, "role": "the reference", "stands_at_eV": 0.0, "r2SCAN": {"without_the_guest": {"neighbours_ang": "12 Cu at 2.529", "bader_charge_e": 0.0}, "neighbours_ang": "10 Cu at 2.555, 2 Cu at 2.561", "move_off_the_site_ang": 0.0, "bader_charge_e": -0.24}}], "relaxation_volume_at_the_reference_from_the_cell's_pressure_r2SCAN_ang3": 3.0, "clean_fault_r2SCAN": {"energy_mJ_per_m2": 772, "expansion_along_the_normal_ang": 0.07, "volume_for_each_site_ang3": 11.47}, "perfect_crystal_r2SCAN": {"space_group": "Fm-3m (225)", "unstrained_cell_to_which_the_indices_refer": {"a_ang": 3.576, "b_ang": 3.576, "c_ang": 3.576, "alpha": 90.0, "beta": 90.0, "gamma": 90.0}, "bulk_modulus_at_fixed_shape_and_sites_GPa": 162}, "structures_r2SCAN": {"about": "The atoms are those nearest the guest, in Å from it, with z along the fault's normal.", "cell_ang": [[5.057, -7.151, 0.0], [5.057, 7.151, 0.0], [0.0, -1.788, 21.56]], "at_a_height_of_-0.75_ang": ["Ru 0.000 0.000 0.000", "Cu 0.000 1.901 1.450", "Cu 0.000 -1.900 1.451", "Cu -1.273 -1.784 -1.297", "Cu 1.273 -1.784 -1.297", "Cu 1.273 1.791 -1.291", "Cu -1.273 1.791 -1.291", "Cu 2.582 0.003 -0.146", "Cu -2.582 0.003 -0.146", "Cu 0.000 0.005 -2.588", "Cu 1.239 0.003 2.520", "Cu -1.239 0.003 2.520", "Cu -2.490 -1.779 1.357", "Cu 2.490 -1.779 1.357", "Cu 2.490 1.787 1.355", "Cu -2.490 1.787 1.355", "Cu 0.000 -3.567 -0.155", "Cu 0.000 3.575 -0.148", "Cu 2.533 0.004 -2.604", "Cu -2.533 0.004 -2.604", "Cu 0.000 -1.801 3.860", "Cu 0.000 1.807 3.860", "Cu 2.530 3.580 -0.131", "Cu -2.530 3.580 -0.131", "Cu 3.798 1.801 -1.301", "Cu -3.798 1.801 -1.301", "Cu 0.000 -3.566 -2.612", "Cu 0.000 3.573 -2.607", "Cu -1.264 -1.781 -3.849", "Cu 1.264 -1.781 -3.849"], "at_the_reference": ["Ru 0.000 0.000 0.000", "Cu 2.554 0.000 0.000", "Cu -2.554 0.000 0.000", "Cu 1.277 -1.805 1.281", "Cu 1.277 -1.804 -1.281", "Cu 1.277 1.804 1.281", "Cu 1.277 1.805 -1.281", "Cu -1.277 -1.805 1.281", "Cu -1.277 -1.804 -1.281", "Cu -1.277 1.804 1.281", "Cu -1.277 1.805 -1.281", "Cu 0.000 0.001 -2.561", "Cu 0.000 -0.001 2.561", "Cu 0.000 3.570 0.002", "Cu 0.000 -3.570 -0.002", "Cu 2.531 0.000 -2.533", "Cu 2.531 0.000 2.533", "Cu -2.531 0.000 -2.533", "Cu -2.531 0.000 2.533", "Cu -2.528 -3.576 0.000", "Cu -2.528 3.576 0.000", "Cu 3.797 -1.792 1.269", "Cu 3.797 1.792 -1.269", "Cu -3.797 -1.792 1.269", "Cu -3.797 1.792 -1.269", "Cu 0.000 -3.580 2.537", "Cu 0.000 3.580 -2.537", "Cu 0.000 3.579 2.539", "Cu 0.000 -3.579 -2.539", "Cu 1.264 -1.787 -3.806"]}, "run_times": ["r²SCAN relaxation of the perfect crystal, in the DFT code (1 atoms): 12 s on 8 vCPUs (AMD EPYC).", "r²SCAN single points of the perfect crystal, in the DFT code (17 atoms): 338 s on 8 vCPUs (AMD EPYC).", "r²SCAN relaxations and single points along a slip, in the DFT code (17 atoms): 1,095 s on 16 vCPUs (AMD EPYC).", "a search of a guest's sites and forms on the learned potential PET-MAD (136 atoms): 46 s on 16 vCPUs (AMD EPYC).", "r²SCAN runs of the wide cell without a guest, in the DFT code, 2 runs (136 atoms): 253 to 1,100 s each on 16 vCPUs (Intel Xeon, Intel Xeon Platinum 8488C).", "r²SCAN relaxation and single point of a guest at one site, in the DFT code, 5 runs (136 atoms): 1,641 to 4,814 s each on 16 vCPUs (AMD EPYC, AMD EPYC 9755, Intel Xeon, Intel Xeon 6975P-C, Intel Xeon Platinum 8488C).", "PBEsol search for the perfect crystal's volume, in the DFT code (1 atoms): 4 s on 8 vCPUs (AMD EPYC).", "PBEsol single points on r²SCAN's structures, in the DFT code, 4 runs (136 atoms): 676 to 1,121 s each on 16 vCPUs (AMD EPYC, Intel Xeon).", "RPBE search for the perfect crystal's volume, in the DFT code (1 atoms): 6 s on 8 vCPUs (AMD EPYC).", "RPBE single points on r²SCAN's structures, in the DFT code, 4 runs (136 atoms): 526 to 1,623 s each on 16 vCPUs (AMD EPYC, Intel Xeon)."]}